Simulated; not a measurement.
{"series": "Adsorption of the compounds MCl3 on fluorinated α-Al₂O₃(0001), with 15.3 bridging F per nm²", "what_changes": "the central atom M", "about": "These values are gathered from the members' own records, and the series may have further members that aren't given here. A pair of members is compared in the methods that have both. The methods disagree on it if two put it in opposite orders, each by more than any stated margin, and it's otherwise too close to tell if one is within that margin. Signs are counted likewise. A percentage is null where the mean size is within the margin. Agreement between methods doesn't show that they're right.", "quantities": [{"quantity": "adsorption energy, in eV", "methods_and_checks": ["Plane-wave PAW DFT, with one adsorbate in a periodic slab's cell. A learned potential proposed the poses, r²SCAN+rVV10 relaxed the best, and the other functionals took its lowest structure, which they relaxed again on metals and left as it was elsewhere, so another form may be lower in them. Each value is for the lowest structure found in which the adsorbate stays whole, counted from the clean slab and the free adsorbate, and is negative for binding. A member that reacted in every start, or in effect in its lowest structure, is missing. Reactions weren't searched for and no barrier was calculated, so a member with no remark on a lower product may be only metastable too. Members can also differ in their cell, as each one's coverage shows, and unlike surfaces in their slab's thickness and in how fully they're ended."], "members": [{"member": "BCl3", "note": "0.7 per nm²; no bond to the surface; its class is unchecked against measurements", "r²SCAN+rVV10": -0.31, "rev-vdW-DF2": -0.26, "RPBE-D3": -0.29, "HSE06-D3": -0.39, "ωB97M-V": -0.34}, {"member": "AlCl3", "note": "0.7 per nm²; no bond to the surface; counted from the monomer, though its vapour can be largely dimers; its class is unchecked against measurements", "r²SCAN+rVV10": -0.41, "rev-vdW-DF2": -0.31, "RPBE-D3": -0.31, "HSE06-D3": -0.53, "ωB97M-V": -0.44}, {"member": "PCl3", "note": "0.7 per nm²; no bond to the surface; its class is unchecked against measurements", "r²SCAN+rVV10": -0.31, "rev-vdW-DF2": -0.27, "RPBE-D3": -0.31, "HSE06-D3": -0.42, "ωB97M-V": -0.33}, {"member": "GaCl3", "note": "0.7 per nm²; no bond to the surface; counted from the monomer, though its vapour can be largely dimers; its class is unchecked against measurements", "r²SCAN+rVV10": -0.39, "rev-vdW-DF2": -0.31, "RPBE-D3": -0.37, "HSE06-D3": -0.51, "ωB97M-V": -0.42}, {"member": "InCl3", "note": "0.7 per nm²; no bond to the surface; counted from the monomer, though its vapour can be largely dimers; its class is unchecked against measurements", "r²SCAN+rVV10": -0.49, "rev-vdW-DF2": -0.36, "RPBE-D3": -0.4, "HSE06-D3": -0.61, "ωB97M-V": -0.51}], "agreement": {"margin": 0.05, "all methods": {"on_each_member's_sign": {"agree": 5, "disagree": 0}, "on_each_pair's_order": {"agree": 2, "disagree": 0, "too_close_to_tell": 8}}, "rev-vdW-DF2 against r²SCAN+rVV10": {"on_each_member's_sign": {"agree": 5, "disagree": 0}, "on_each_pair's_order": {"agree": 2, "disagree": 0, "too_close_to_tell": 8}, "mean_difference": 0.08, "mean_absolute_difference_as_percent_of_the_mean_size": 20.9, "mean_absolute_difference_in_changes_between_members_as_percent_of_their_mean_size": 50.0}, "RPBE-D3 against r²SCAN+rVV10": {"on_each_member's_sign": {"agree": 5, "disagree": 0}, "on_each_pair's_order": {"agree": 5, "disagree": 0, "too_close_to_tell": 5}, "mean_difference": 0.046, "mean_absolute_difference_as_percent_of_the_mean_size": 12.0, "mean_absolute_difference_in_changes_between_members_as_percent_of_their_mean_size": 58.7}, "HSE06-D3 against r²SCAN+rVV10": {"on_each_member's_sign": {"agree": 5, "disagree": 0}, "on_each_pair's_order": {"agree": 8, "disagree": 0, "too_close_to_tell": 2}, "mean_difference": -0.11, "mean_absolute_difference_as_percent_of_the_mean_size": 28.8, "mean_absolute_difference_in_changes_between_members_as_percent_of_their_mean_size": 19.6}, "ωB97M-V against r²SCAN+rVV10": {"on_each_member's_sign": {"agree": 5, "disagree": 0}, "on_each_pair's_order": {"agree": 8, "disagree": 0, "too_close_to_tell": 2}, "mean_difference": -0.026, "mean_absolute_difference_as_percent_of_the_mean_size": 6.8, "mean_absolute_difference_in_changes_between_members_as_percent_of_their_mean_size": 6.5}}}]}